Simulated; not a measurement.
{"property": "how strain changes a point defect's energies", "host": "wurtzite GaN", "formula": "GaN", "defect": "Be on a site of Ga paired with Ge on a site of Ga", "symbol": "Be_Ga–Ge_Ga", "method": "Plane-wave PAW DFT, in a supercell of 156 sites with one k-point away from Γ, Gaussian smearing of 0.01 eV and no symmetry, at 0 K and without vibrations, dispersion or spin–orbit coupling. Each charge starts from its own lowest site, structure and spin, which a search of many sites, rebonded shapes and random moves had found in r²SCAN and HSE06, without strain and with an older build. HSE06 relaxed the atoms to 0.005 eV/Å without strain, and to 0.01 at each strain of the series. DD-r²SCAN and r²SCAN each moved the atoms again, without strain. Each method has its own lattice and elastic constants, and its cutoff's middle is 510 eV in HSE06, 570 eV in DD-r²SCAN and 570 eV in r²SCAN. DD-r²SCAN is a dielectric-dependent global hybrid on r²SCAN, whose 18.4% of exact exchange is the inverse of r²SCAN's optical permittivity. G₀W₀ gives only the slope of the host's gap, on r²SCAN's orbitals and lattice and among 6×6×2 k-points, and warned that its gap or screening isn't converged. Each relaxed cell was searched for lower electronic states. A strained one starts from the unstrained structure and magnetic order, so another form may come lower under strain. Dipoles come from the stress less the perfect supercell's, averaged over the defect's own symmetry.", "known_error": "Against measurements, and as a share of their mean size, HSE06 missed the volumes of 12 dopants in Si, Ge, GaAs and diamond by 20% on average, the pressure shifts of 16 levels in Si, Ge, GaAs and InP by 19%, and the traceless dipoles of 6 defects in Si and diamond by 26%, with every clear sign right. Most of those levels' shifts are largely the band's own. No other host was checked, and so no oxide or nitride.", "definitions": "Strain and stress are positive in tension. The conventional cell's a lies along x and its b in the plane of x and y, and tensors are listed as xx, yy, zz, yz, xz and xy. The elastic dipole is minus the formation energy's slope in the strain, with the atoms' chemical potentials fixed. The relaxation volume is that energy's slope in the pressure, where 1 Å³ is 6.24 meV/GPa. It's the crystal's change of volume at a fixed number of sites. An atom's listed neighbours are only its nearest, and may leave out bonds that are over about a tenth longer. Under biaxial strain the crystal is a film on the named plane with a free face, and under uniaxial stress a bar along the named direction with free sides, both by linear elasticity. Slopes are for the printed orientation under each equivalent plane or direction. The series takes at each sign the one that lowers the energy most, as if the defect could turn. The values hold only for the printed form and its copies under the host's symmetry. Any form on an unlike site or along an unlike bond (basal instead of along c, or the reverse) wasn't strained, though it can lie close in energy and have slopes of the other sign.", "notes": [], "host_crystal": {"space_group": "P6_3mc", "a_b_c_Å": {"HSE06": [3.185, 3.185, 5.178], "DD-r²SCAN": [3.171, 3.171, 5.157], "r²SCAN": [3.184, 3.184, 5.184]}, "volume_per_atom_Å3": {"HSE06": 11.37, "DD-r²SCAN": 11.23, "r²SCAN": 11.38}, "bulk_modulus_GPa": {"HSE06": 199, "DD-r²SCAN": 209, "r²SCAN": 196}, "elastic_constants_in_HSE06_GPa": {"C11": 368, "C12": 134, "C13": 96, "C33": 402, "C44": 101, "C66": 117}, "band_gap_eV": {"HSE06": 3.22, "DD-r²SCAN": 3.81, "r²SCAN": 2.37}, "gap_under_pressure_meV_per_GPa": {"HSE06": 38.6, "DD-r²SCAN": 37.6, "r²SCAN": 35.7, "G₀W₀": 46.2}}, "states": [{"charge": 0, "net_spin_μB": 0, "structure_in_HSE06": {"point_group_within_0.1_Å": "m", "in_words": "One Be has 4 N at 1.80 to 1.94 Å, and lies on a site of Ga, which in the perfect crystal has 4 neighbours at a mean 1.95 Å. One Ge has 4 N at 1.86 to 1.91 Å, and lies on a site of Ga, which in the perfect crystal has 4 neighbours at a mean 1.95 Å.", "nearest_atoms_Å": ["Be -0.77 0.45 -1.30", "Ge 0.77 -0.45 1.30", "N 0.70 -0.41 -1.86", "N -2.27 -0.41 -1.84", "N -0.78 2.17 -1.84", "N -0.73 0.42 0.64", "N 2.34 0.42 0.72", "N 0.81 -2.24 0.72", "N 0.80 -0.46 3.20"]}, "Bader_charges_and_volumes_in_HSE06": "Be +1.72 e and 1.7 Å³; Ge +2.10 e and 8.6 Å³; the perfect host's Ga +1.69 e and 9.1 Å³; the perfect host's N -1.69 e and 13.7 Å³", "elastic_dipole_eV": {"HSE06": [-10.9, -10.8, -9.7, 0.1, -0.1, 0.1], "DD-r²SCAN": [-11.0, -10.8, -9.7, 0.1, -0.1, 0.1], "r²SCAN": [-10.4, -10.3, -9.3, 0.1, -0.1, 0.1]}, "relaxation_volume_Å3": {"HSE06": -8.4, "DD-r²SCAN": -8.0, "r²SCAN": -8.2}, "slopes_of_the_formation_energy": {"meV_per_%_of_biaxial_strain": {"(0 0 1)": {"HSE06": 171, "DD-r²SCAN": 171, "r²SCAN": 164}}, "meV_per_%_of_strain_under_uniaxial_stress": {"[1 0 0], [0 1 0]": {"HSE06": 59, "DD-r²SCAN": 58, "r²SCAN": 56}, "[1 1 0]": {"HSE06": 56, "DD-r²SCAN": 56, "r²SCAN": 54}}}}], "agreement_of_the_methods": "Each of the defect's volumes and slopes has 3 methods. Of the 4 that aren't close to zero, they agree on every sign, and their range is a median 5% of the largest size.", "series_in_HSE06": {"hydrostatic_pressure": {"volume_change_%": [-1.5, 0.0, 1.5], "pressure_GPa": [3.09, 0.0, -2.88], "band_gap_eV": [3.341, 3.225, 3.11], "charge_0": {"change_in_formation_energy_meV": [-162, 0, 153], "mean_distance_from_Be_to_its_4_nearest_N_Å": [1.822, 1.836, 1.851], "mean_distance_from_Ge_to_its_4_nearest_N_Å": [1.873, 1.881, 1.889]}}, "biaxial_strain_on_(0 0 1)": {"strain_%": [-2.0, -1.0, 0.0, 1.0, 2.0], "stress_GPa": [-9.77, -4.71, 0.0, 4.37, 8.4], "volume_change_per_unit_strain": 1.52, "band_gap_eV": [3.321, 3.282, 3.225, 3.094, 2.944], "charge_0": {"change_in_formation_energy_meV": [-365, -177, 0, 165, 316], "mean_distance_from_Be_to_its_4_nearest_N_Å": [1.812, 1.824, 1.836, 1.849, 1.862], "mean_distance_from_Ge_to_its_4_nearest_N_Å": [1.865, 1.873, 1.881, 1.889, 1.898]}}, "uniaxial_stress_along_[1 0 0]_unless_another_is_named": {"strain_%": [-1.0, 0.0, 1.0], "stress_GPa": [-3.15, 0.0, 3.02], "volume_change_per_unit_strain": 0.52, "band_gap_eV": [3.206, 3.225, 3.166], "charge_0": {"direction": ["[1 0 0]", null, "[1 1 0]"], "change_in_formation_energy_meV": [-60, 0, 56], "mean_distance_from_Be_to_its_4_nearest_N_Å": [1.832, 1.836, 1.841], "mean_distance_from_Ge_to_its_4_nearest_N_Å": [1.878, 1.881, 1.884]}}}, "run_times": ["HSE06 relaxation and search for lower states of the perfect supercell, in the DFT code (156 atoms): 30 s on one H200.", "HSE06 relaxation and search for lower states, in the DFT code (156 atoms): 31 s on one H100.", "HSE06 relaxations and searches for lower states under strain of the perfect supercell, in the DFT code, 3 runs (156 atoms): 46 to 88 s each on one H200.", "HSE06 relaxations and searches for lower states under strain of the perfect supercell, in the DFT code (156 atoms): 52 s on one H100.", "HSE06 relaxations and searches for lower states under strain, in the DFT code (156 atoms): 181 s on one H100.", "DD-r²SCAN relaxation and search for lower states of the perfect supercell, in the DFT code (156 atoms): 40 s on one H200.", "DD-r²SCAN relaxation and search for lower states, in the DFT code (156 atoms): 39 s on one H100.", "r²SCAN relaxation and search for lower states of the perfect supercell, in the DFT code (156 atoms): 181 s on 8 vCPUs (AMD EPYC).", "r²SCAN relaxation and search for lower states, in the DFT code (156 atoms): 187 s on 8 vCPUs (AMD EPYC 9755)."]}